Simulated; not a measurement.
{"title": "Ordered monolayers of R–COOH (R = 11-hydroxyundecyl) on bare wurtzite ZnO(10-10)", "method": "Plane-wave PAW DFT in VASP 6.6.1, at 0 K with no vibrations. rev-vdW-DF2 relaxed the structures, and r²SCAN+rVV10, optB88-vdW and BEEF-vdW are single points on those. The three vdW-DFs use VASP's recommended PAW datasets at 500 eV, and r²SCAN+rVV10 harder ones at 600 eV. The single points have real-space projectors, a dipole correction and on a metal a finer mesh of k-points than the relaxations. Smearing is Gaussian, of 0.15 eV on a metal and otherwise 0.03, and energies are extrapolated to none. At each density, rigid molecules with extended chains were packed from random starts, the learned potential PET-MAD-S with D3 relaxed and varied the best of those, and DFT relaxed the lowest few. The free molecule is the lowest of up to four conformers, with its chain extended. A second search on the potential began from the lowest arrangements of the heads and their protons that it had found with ethyl tails.", "known_errors": "This kind of calculation missed our marks against measured monolayers, each of which was compared at its measured density, or else at the one with the lowest energy per molecule. For 33 layers the change of work function was off by 0.5 to 0.6 eV (69 to 87%, by the functional), mostly too negative, which is about as poor as guessing one value. Only 8 of those were measured from a clean face, and there rev-vdW-DF2 was off by 0.4 eV (56%). The tilts of 22 were off by 23° (109%), mostly too large. The thicknesses of 13 were off by 18%, and the densities of 18 by 19%, both mostly too small. The energies are unchecked. A second, harder search of 55 random layers found a packing over 0.1 eV lower for 3 of them, by up to 0.3 eV (16%). It moved their changes of work function, which depend strongly on the packing, by about 0.14 eV (12%) on average, and by up to 1.6 eV. Finer k-points moved 16 layers' energies by at most 0.02 eV (0.3% on average). The layer is a perfect crystal with at most three molecules in its cell, on a flat face. So small a cell can space the heads unevenly, which overstates a layer's crowding. A real layer has disordered chains, domains and pinholes, and may rebuild the face, as thiolates do on Cu, Ag and Au by binding adatoms. The search started from the stated form of the head, with acidic protons free to move, so another form may be lower. No barrier to forming the layer, or to its falling apart, was calculated. The energies leave out the entropy that a gas loses on binding, and any solvent, so they don't by themselves say which density forms. ", "face": {"name": "bare wurtzite ZnO(10-10)", "made": "The slab was cut from the bulk crystal, with 4 bilayers, of which the lowest 2 are held. Its back is bare and relaxed. It keeps the lattice constants of r²SCAN+rVV10, and was relaxed again in each layer's own cell."}, "molecule": {"formula": "C₁₂H₂₄O₃", "smiles": "OC(=O)CCCCCCCCCCCO", "R": "11-hydroxyundecyl"}, "equation": "R–COOH → RCOO* + H*", "notation": "* marks what is on the face, and a negative energy is downhill from the clean face and the gas. The H* is on one of the face's anions. A tilt is from the face's normal, and the thickness runs from the clean face's highest atom to each molecule's highest, both other than H, and is averaged over the cell's molecules. The change of work function is that of the vacuum level over the face, against that under the slab. It leaves out band bending.", "layers": [{"molecules_per_nm²": 4.47, "area_per_molecule_Å²": 22.3, "molecules_in_the_cell": 3, "k_points": "2×2", "energy_of_the_equation_per_molecule_eV": {"rev-vdW-DF2": -2.9, "r²SCAN+rVV10": -3.08, "optB88-vdW": -3.41, "BEEF-vdW": -2.56}, "energy_per_area_in_rev-vdW-DF2_eV_per_nm²": -13.0, "change_of_work_function_eV": {"rev-vdW-DF2": -0.9, "r²SCAN+rVV10": -0.83, "optB88-vdW": -0.88, "BEEF-vdW": -0.73}, "tilt_of_each_tail_degrees": [38, 39, 37], "thickness_Å": 14.4, "gauche_bonds_within_the_cell's_tails": 0, "each_molecule's_bonds_to_the_face_Å": ["O–Zn 1.95", "O–Zn 1.97", "O–Zn 1.96, O–Zn 1.99"], "packings_relaxed_with_the_potential": 477, "DFT's_other_packings_above_it_eV_per_molecule": [0.01, 0.02, 0.03]}, {"molecules_per_nm²": 3.98, "area_per_molecule_Å²": 25.1, "molecules_in_the_cell": 2, "k_points": "2×3", "energy_of_the_equation_per_molecule_eV": {"rev-vdW-DF2": -2.91, "r²SCAN+rVV10": -3.19, "optB88-vdW": -3.46, "BEEF-vdW": -2.46}, "energy_per_area_in_rev-vdW-DF2_eV_per_nm²": -11.6, "change_of_work_function_eV": {"rev-vdW-DF2": -1.26, "r²SCAN+rVV10": -1.21, "optB88-vdW": -1.25, "BEEF-vdW": -1.12}, "tilt_of_each_tail_degrees": [49, 47], "thickness_Å": 12.1, "gauche_bonds_within_the_cell's_tails": 0, "each_molecule's_bonds_to_the_face_Å": ["O–Zn 2.06, O–Zn 2.22", "O–Zn 1.97, O–Zn 2.14"], "packings_relaxed_with_the_potential": 480, "DFT's_other_packings_above_it_eV_per_molecule": [0.0, 0.05]}, {"molecules_per_nm²": 2.98, "area_per_molecule_Å²": 33.5, "molecules_in_the_cell": 1, "k_points": "3×3", "energy_of_the_equation_per_molecule_eV": {"rev-vdW-DF2": -3.18, "r²SCAN+rVV10": -3.45, "optB88-vdW": -3.71, "BEEF-vdW": -2.81}, "energy_per_area_in_rev-vdW-DF2_eV_per_nm²": -9.5, "change_of_work_function_eV": {"rev-vdW-DF2": -0.7, "r²SCAN+rVV10": -0.65, "optB88-vdW": -0.69, "BEEF-vdW": -0.61}, "tilt_of_each_tail_degrees": [59], "thickness_Å": 9.6, "gauche_bonds_within_the_cell's_tails": 0, "each_molecule's_bonds_to_the_face_Å": ["O–Zn 2.01, O–Zn 2.02"], "packings_relaxed_with_the_potential": 238, "DFT's_other_packings_above_it_eV_per_molecule": [0.02, 0.04]}], "between_the_densities": {"molecules_per_nm²_with_the_lowest_energy_per_molecule": {"rev-vdW-DF2": 2.98, "r²SCAN+rVV10": 2.98, "optB88-vdW": 2.98, "BEEF-vdW": 2.98}, "one_density_is_within_0.05_eV_of_the_lowest_in_every_method": true, "energy_of_each_added_molecule_eV": {"from 2.98 to 3.98 per nm²": {"rev-vdW-DF2": -2.1, "r²SCAN+rVV10": -2.4, "optB88-vdW": -2.7, "BEEF-vdW": -1.4}, "from 3.98 to 4.47 per nm²": {"rev-vdW-DF2": -2.8, "r²SCAN+rVV10": -2.2, "optB88-vdW": -3.0, "BEEF-vdW": -3.4}}, "note": "An added molecule's energy is a small difference between two layers, which magnifies their errors several times."}, "structure_of_one_layer": {"molecules_per_nm²": 4.47, "cell_Å": [[-6.451, 5.196, 0.0], [-6.451, -5.196, 0.0], [0.0, 0.0, 48.0]], "atoms_Å": ["Zn -1.62 0.16 1.34 held", "O -8.07 1.97 1.00 held", "Zn -9.68 2.58 1.82 held", "O -3.23 -0.66 1.96 held", "Zn -3.23 -0.02 3.88 held", "O -9.67 1.94 3.77 held", "Zn -8.06 2.56 4.68 held", "O -1.61 -0.67 4.76 held", "Zn -1.62 -0.02 6.63", "O -8.08 1.93 6.59", "Zn -9.68 2.52 7.61", "O -3.23 -0.68 7.58", "Zn -3.23 -0.02 9.41", "O -9.69 1.94 9.52", "Zn -8.03 2.44 10.45", "O -1.62 -0.75 10.32", "Zn -11.30 0.16 1.34 held", "O -4.84 1.97 1.00 held", "Zn -6.45 2.58 1.82 held", "O -6.46 4.54 1.96 held", "Zn -6.45 5.18 3.88 held", "O -6.45 1.94 3.77 held", "Zn -4.84 2.56 4.68 held", "O -11.29 -0.67 4.76 held", "Zn -11.28 -0.03 6.64", "O -4.81 1.95 6.59", "Zn -6.45 2.55 7.52", "O -6.46 4.54 7.58", "Zn -6.46 5.18 9.44", "O -6.45 1.91 9.37", "Zn -4.89 2.47 10.45", "O -11.31 -0.74 10.38", "Zn -8.07 0.16 1.34 held", "O -8.07 -3.22 1.00 held", "Zn -3.23 2.58 1.82 held", "O -9.68 -0.66 1.96 held", "Zn -9.68 -0.02 3.88 held", "O -3.22 1.94 3.77 held", "Zn -8.06 -2.64 4.68 held", "O -8.06 -0.67 4.76 held", "Zn -8.06 -0.05 6.66", "O -8.06 -3.24 6.62", "Zn -3.22 2.56 7.63", "O -9.69 -0.65 7.62", "Zn -9.61 -0.07 9.53", "O -3.21 1.94 9.55", "Zn -8.07 -2.58 10.61", "O -8.05 -0.66 10.45", "Zn -4.84 0.16 1.34 held", "O -4.84 -3.22 1.00 held", "Zn -6.45 -2.62 1.82 held", "O -6.46 -0.66 1.96 held", "Zn -6.45 -0.02 3.88 held", "O -6.45 -3.26 3.77 held", "Zn -4.84 -2.64 4.68 held", "O -4.84 -0.67 4.76 held", "Zn -4.84 -0.03 6.64", "O -4.84 -3.25 6.61", "Zn -6.45 -2.66 7.63", "O -6.43 -0.68 7.59", "Zn -6.54 -0.07 9.48", "O -6.44 -3.25 9.55", "Zn -4.84 -2.74 10.58", "O -4.82 -0.70 10.44", "O -10.84 2.23 12.46", "C -10.98 1.15 13.15", "O -11.52 0.09 12.73", "C -10.46 1.18 14.57", "C -10.12 -0.21 15.13", "C -9.68 -0.19 16.59", "C -9.31 -1.57 17.13", "C -8.94 -1.58 18.61", "C -8.57 -2.96 19.14", "C -8.21 -2.98 20.62", "C -7.87 -4.38 21.14", "C -7.57 -4.43 22.64", "C -7.41 -5.87 23.12", "C -7.23 -6.01 24.62", "O -7.57 -7.38 24.97", "H -9.59 1.86 14.60", "H -11.24 1.65 15.20", "H -9.32 -0.67 14.50", "H -11.00 -0.87 15.01", "H -10.50 0.24 17.21", "H -8.82 0.49 16.72", "H -8.47 -1.97 16.54", "H -10.16 -2.27 16.96", "H -9.79 -1.18 19.21", "H -8.10 -0.88 18.78", "H -7.71 -3.36 18.55", "H -9.41 -3.66 18.96", "H -9.06 -2.57 21.21", "H -7.35 -2.30 20.80", "H -7.01 -4.78 20.57", "H -8.72 -5.05 20.92", "H -6.66 -3.85 22.86", "H -8.39 -3.95 23.20", "H -6.56 -6.36 22.60", "H -8.31 -6.44 22.84", "H -6.19 -5.78 24.93", "H -7.91 -5.31 25.15", "H -7.32 -7.54 25.90", "O -8.84 5.37 12.52", "C -8.23 6.31 13.09", "O -7.80 7.38 12.50", "C -7.97 6.20 14.58", "C -7.61 4.78 15.01", "C -7.25 4.71 16.50", "C -6.86 3.31 16.97", "C -6.50 3.27 18.46", "C -6.13 1.88 18.97", "C -5.79 1.86 20.46", "C -5.47 0.47 20.99", "C -5.13 0.43 22.49", "C -4.83 -0.99 22.98", "C -4.51 -1.06 24.47", "O -4.06 -2.36 24.88", "H -7.19 6.92 14.86", "H -8.90 6.52 15.10", "H -6.75 4.42 14.40", "H -8.45 4.10 14.78", "H -8.10 5.07 17.10", "H -6.41 5.40 16.71", "H -6.02 2.93 16.37", "H -7.71 2.61 16.78", "H -7.34 3.67 19.05", "H -5.65 3.96 18.64", "H -5.27 1.48 18.39", "H -6.97 1.19 18.78", "H -6.64 2.28 21.03", "H -4.93 2.54 20.65", "H -4.62 0.05 20.42", "H -6.33 -0.20 20.79", "H -4.26 1.08 22.68", "H -5.97 0.85 23.07", "H -3.97 -1.40 22.41", "H -5.69 -1.65 22.77", "H -3.76 -0.29 24.73", "H -5.43 -0.83 25.04", "H -3.08 -2.38 24.82", "O -5.31 1.53 12.16", "C -6.47 1.45 12.71", "O -7.52 2.04 12.30", "C -6.62 0.56 13.92", "C -5.36 0.23 14.72", "C -5.72 -0.65 15.92", "C -4.55 -1.03 16.82", "C -4.97 -1.95 17.95", "C -3.83 -2.39 18.87", "C -4.28 -3.34 19.98", "C -3.15 -3.79 20.90", "C -3.60 -4.69 22.04", "C -2.44 -5.15 22.91", "C -2.87 -6.06 24.05", "O -1.69 -6.49 24.75", "H -7.38 1.02 14.57", "H -7.08 -0.37 13.53", "H -4.88 1.17 15.06", "H -4.62 -0.28 14.07", "H -6.20 -1.57 15.54", "H -6.49 -0.13 16.53", "H -4.08 -0.11 17.24", "H -3.76 -1.52 16.21", "H -5.45 -2.85 17.52", "H -5.75 -1.46 18.56", "H -3.35 -1.50 19.32", "H -3.04 -2.88 18.27", "H -4.76 -4.23 19.53", "H -5.07 -2.84 20.58", "H -2.65 -2.89 21.32", "H -2.38 -4.31 20.30", "H -4.34 -4.15 22.67", "H -4.13 -5.58 21.62", "H -1.92 -4.27 23.35", "H -1.69 -5.69 22.30", "H -3.55 -5.52 24.73", "H -3.42 -6.94 23.64", "H -1.95 -7.08 25.48", "H -4.79 -0.27 11.33", "H -11.39 -0.36 11.35", "H -1.82 -0.36 11.27"]}, "run_times": ["rev-vdW-DF2 relaxation of a molecule in VASP, with the learned potential PET-MAD-S choosing the steps, 3 runs (39 atoms): 444 to 536 s each on 32 vCPUs (AMD EPYC).", "single points of a molecule in VASP, in rev-vdW-DF2, optB88-vdW, BEEF-vdW (39 atoms): 585 s on 32 vCPUs (AMD EPYC).", "single points of a molecule in VASP, in r²SCAN+rVV10 (39 atoms): 527 s on 32 vCPUs (AMD EPYC).", "search over packings with the learned potential PET-MAD-S and D3, 12 runs (70 to 181 atoms): 571 to 2,896 s each on 32 vCPUs (AMD EPYC, Intel Xeon).", "rev-vdW-DF2 relaxation in VASP, with the learned potential PET-MAD-S choosing the steps, 14 runs (64 to 181 atoms): 391 to 4,419 s each on 32 vCPUs (AMD EPYC, Intel Xeon).", "single points in VASP, in rev-vdW-DF2, optB88-vdW, BEEF-vdW, 4 runs (64 to 181 atoms): 709 to 2,399 s each on 32 vCPUs (AMD EPYC, Intel Xeon).", "single points in VASP, in r²SCAN+rVV10, 6 runs (32 to 181 atoms): 453 to 2,383 s each on 32 vCPUs (AMD EPYC).", "single points in VASP, in rev-vdW-DF2, with spin, 3 runs (71 to 181 atoms): 416 to 1,145 s each on 32 vCPUs (AMD EPYC).", "rev-vdW-DF2 relaxation in VASP, with the learned potential PET-MAD-S choosing the steps, 6 runs (32 to 48 atoms): 388 to 1,159 s each on 16 vCPUs (AMD EPYC).", "single points in VASP, in rev-vdW-DF2, optB88-vdW, BEEF-vdW, 2 runs (32 to 48 atoms): 850 to 1,609 s each on 16 vCPUs (AMD EPYC).", "search over packings with the learned potential PET-MAD-S and D3, 6 runs (43 to 71 atoms): 172 to 477 s each on 16 vCPUs (AMD EPYC, Intel Xeon)."]}